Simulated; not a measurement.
{"series": "Pairs of Ca on a site of Ga with a defect on a site of Ga in β-Ga2O3, at the charge +1", "what_changes": "the partner", "about": "These values are gathered from the members' own records, and the series may have further members that aren't given here. A pair of members is compared in the methods that have both. The methods disagree on it if two put it in opposite orders, each by more than any stated margin, and it's otherwise too close to tell if one is within that margin. Signs are counted likewise. A percentage is null where the mean size is within the margin. Agreement between methods doesn't show that they're right.", "quantities": [{"quantity": "the relaxation volume with the Fermi level tied to the conduction band's edge, in Å³", "methods_and_checks": ["Plane-wave PAW DFT, from supercells' stresses, with each method on its own lattice. Against measurements, and as a share of their mean size, HSE06 missed the volumes of 12 dopants in Si, Ge, GaAs and diamond by 20% on average, the pressure shifts of 16 levels in Si, Ge, GaAs and InP by 19%, and the traceless dipoles of 6 defects in Si and diamond by 26%, with every clear sign right. Most of those levels' shifts are largely the band's own. No other host was checked, and so no oxide or nitride."], "members": [{"member": "Fe on a site of Ga", "HSE06": 15.8, "DD-r²SCAN": 15.8, "r²SCAN": 15.2}, {"member": "Ge on a site of Ga", "HSE06": 19.7, "DD-r²SCAN": 19.3, "HSEsol": 16.5}, {"member": "Hf on a site of Ga", "HSE06": 28.8, "DD-r²SCAN": 28.6, "HSEsol": 25.1}, {"member": "Si on a site of Ga", "HSE06": 16.2, "DD-r²SCAN": 15.9, "HSEsol": 14.9}, {"member": "Sn on a site of Ga", "HSE06": 26.5, "DD-r²SCAN": 26.0, "HSEsol": 22.8}, {"member": "Ti on a site of Ga", "HSE06": 21.6, "DD-r²SCAN": 21.6, "HSEsol": 18.2}, {"member": "Zr on a site of Ga", "HSE06": 29.3, "DD-r²SCAN": 29.2, "HSEsol": 25.6}], "agreement": {"margin": 0.7, "all methods": {"on_each_member's_sign": {"agree": 7, "disagree": 0}, "on_each_pair's_order": {"agree": 19, "disagree": 0, "too_close_to_tell": 2}}, "DD-r²SCAN against HSE06": {"on_each_member's_sign": {"agree": 7, "disagree": 0}, "on_each_pair's_order": {"agree": 19, "disagree": 0, "too_close_to_tell": 2}, "mean_difference": -0.214, "mean_absolute_difference_as_percent_of_the_mean_size": 0.9, "mean_absolute_difference_in_changes_between_members_as_percent_of_their_mean_size": 3.4}, "HSEsol against HSE06": {"on_each_member's_sign": {"agree": 6, "disagree": 0}, "on_each_pair's_order": {"agree": 14, "disagree": 0, "too_close_to_tell": 1}, "mean_difference": -3.17, "mean_absolute_difference_as_percent_of_the_mean_size": 13.4, "mean_absolute_difference_in_changes_between_members_as_percent_of_their_mean_size": 14.1}}}]}